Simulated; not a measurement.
{"title": "Electromigration through the bulk of CaSi: activation energies and diffusion coefficients", "crystal": {"formula": "CaSi", "structure": "CrB type", "space group": "Cmcm (63)", "r²SCAN conventional cell's edges in Å, and its angles": [4.544, 10.696, 3.901, 90.0, 90.0, 90.0]}, "method": "Plane-wave PAW DFT in our DFT code, in a periodic cell of 96 sites, at the perfect crystal's lattice at 0 K, with no spin–orbit coupling or zero-point energy. The learned potential PET-MAD proposed the starting structures, and gives none of the values. Structures and vibrations are r²SCAN's, without spin, with 0.25 eV of Gaussian smearing and k-points about 0.22 Å⁻¹ apart. Energies are single points on an interpolated mesh that is three times as fine, extrapolated from 0.15 eV of smearing to none, each with a search for lower electronic and magnetic states at 0.40 Å⁻¹. PBEsol and RPBE take those structures, scaled to their own volumes of the crystal. The smooth cutoff's middle is 360 eV in r²SCAN and 360 eV in the others. Each energy is corrected to zero pressure, by r²SCAN's stress and bulk modulus. Saddles are from climbing-image elastic bands, and each carrier counts only the lowest routes that were found.", "lab_check": "This method missed its lab check. The main method differed from the measured values of 12 energies of vacancies' formation and migration by 12% on average; 5 elements' activation energies of self-diffusion by 3% on average; 5 elements' diffusion coefficients at high temperatures by a factor of 6.9 on average (all too low); 7 tracers' activation energies in compounds by 27% on average (5 too high); and 4 tracers' diffusion coefficients in compounds by a factor of 110 on average (all too low). Those are in Al, Co, Cu, Mo, MoSi2, Ni2Si, Ni3Al, NiAl, TiAl and W, and we found no firm value for Ru, Rh or Ir. Only the compounds' tracers were outside our limits. Compounds were taken as exactly stoichiometric, though a slight excess of one element can move their energies by more than these misses.", "our_tests": "In r²SCAN, in five or six crystals of high symmetry, cells of over twice the size moved 24 single defects' formation energies by 2% on average (0.13 eV at most), and 10 vacancies' barriers by 2% (0.08 eV). One of those cells' 9 searches for an interstitial missed its lowest form, by 0.2 eV. Denser k-points moved such energies by under 1% on average, and prefactors by up to threefold. A second search, on another potential, repeated 20 of 20 defects' barriers, and VASP's single points differed on 13 by under 1% on average (0.04 eV at most). A search can still miss a lower form or route. ", "about": "A current moves atoms by biasing their diffusion, and this gives that diffusion through the bulk, from the listed carriers alone. Their walks' count of parallel paths can be threefold off. A narrow line's surfaces and boundaries are usually faster. An activation energy is the slope of an Arrhenius plot at 300 °C, and includes the carrier's formation. An element's D is its drift speed under a unit force on its atoms, times kT. It counts only net transport. Cycles that swap like atoms add nothing to it, so a tracer can diffuse many times faster, with a lower activation energy. The faster element's drift first changes the composition, while a void needs whole formula units to leave, whose D is that with the composition kept. The divacancy has one vacancy of each element, and an antisite's vacancy is on the sites that the antisite has joined. Defects are dilute and in equilibrium, which a real film may be far from at 400 °C or less. All methods take their entropies from r²SCAN's classical harmonic vibrations, with any under 1.0 THz raised to that, and with an even thermal expansion to first order. Electrons' and spins' entropies are left out. A compound's formation energies are effective ones: the slope of the Arrhenius plot of a defect's number at 300 °C, at a fixed composition, which is about zero for the defect that holds an excess. An excess of either element is held in solution, though a real crystal may shed it as another phase. The temperatures stand for a working chip, an accelerated test and the hottest step in making its wiring, at zero pressure. The current's force isn't calculated here.", "by composition": {"stoichiometric": {"along a": {"each carrier's activation energy at its limiting saddle, eV": {"Ca vacancy": {"r²SCAN": 2.68, "PBEsol": 2.81, "RPBE": 2.4}, "Si vacancy": {"r²SCAN": 4.97, "PBEsol": 5.08, "RPBE": 4.42}, "Ca antisite with a vacancy": {"r²SCAN": 6.47, "PBEsol": 6.76, "RPBE": 5.87}, "Si antisite with a vacancy": {"r²SCAN": 4.48, "PBEsol": 4.24, "RPBE": 3.87}, "divacancy": {"r²SCAN": 4.68, "PBEsol": 4.51, "RPBE": 4.03}, "Ca interstitial": {"r²SCAN": 4.62, "PBEsol": 4.29, "RPBE": 4.38}, "Si interstitial": {"r²SCAN": 3.17, "PBEsol": 2.77, "RPBE": 2.82}}, "Ca": {"set mainly, in r²SCAN at 300 °C, by the": "Ca vacancy", "activation energy, eV": {"r²SCAN": 2.68, "PBEsol": 2.81, "RPBE": 2.4, "spread": "0.42 eV, or 16% of their mean size"}, "r²SCAN prefactor, cm²/s": 0.2, "r²SCAN activation volume, in atoms' volumes": 1.26, "log10 of D, in cm²/s": {"100 °C": {"r²SCAN": -37.0, "PBEsol": -38.8, "RPBE": -33.1, "spread": 5.7}, "300 °C": {"r²SCAN": -24.4, "PBEsol": -25.5, "RPBE": -21.8, "spread": 3.7}, "400 °C": {"r²SCAN": -20.9, "PBEsol": -21.8, "RPBE": -18.7, "spread": 3.1}}}, "Si": {"set mainly, in r²SCAN at 300 °C, by the": "Si interstitial", "activation energy, eV": {"r²SCAN": 3.17, "PBEsol": 2.77, "RPBE": 2.82, "spread": "0.40 eV, or 14% of their mean size"}, "r²SCAN prefactor, cm²/s": 0.5, "r²SCAN activation volume, in atoms' volumes": 0.15, "log10 of D, in cm²/s": {"100 °C": {"r²SCAN": -43.1, "PBEsol": -37.7, "RPBE": -38.4, "spread": 5.4}, "300 °C": {"r²SCAN": -28.1, "PBEsol": -24.6, "RPBE": -25.1, "spread": 3.5}, "400 °C": {"r²SCAN": -24.0, "PBEsol": -21.0, "RPBE": -21.4, "spread": 3.0}}}, "whole formula units": {"set mainly, in r²SCAN at 300 °C, by the": "Si interstitial", "activation energy, eV": {"r²SCAN": 3.17, "PBEsol": 2.81, "RPBE": 2.82, "spread": "0.36 eV, or 12% of their mean size"}, "r²SCAN prefactor, cm²/s": 1.0, "r²SCAN activation volume, in atoms' volumes": 0.15, "log10 of D, in cm²/s": {"100 °C": {"r²SCAN": -42.8, "PBEsol": -38.5, "RPBE": -38.1, "spread": 4.7}, "300 °C": {"r²SCAN": -27.8, "PBEsol": -25.3, "RPBE": -24.8, "spread": 3.0}, "400 °C": {"r²SCAN": -23.7, "PBEsol": -21.6, "RPBE": -21.1, "spread": 2.6}}}}, "along b": {"each carrier's activation energy at its limiting saddle, eV": {"Ca vacancy": {"r²SCAN": 2.68, "PBEsol": 2.81, "RPBE": 2.4}, "Si vacancy": {"r²SCAN": 4.97, "PBEsol": 5.08, "RPBE": 4.42}, "Ca antisite with a vacancy": {"r²SCAN": 6.65, "PBEsol": 7.0, "RPBE": 6.09}, "Si antisite with a vacancy": {"r²SCAN": 4.48, "PBEsol": 4.24, "RPBE": 3.87}, "divacancy": {"r²SCAN": 4.68, "PBEsol": 4.9, "RPBE": 4.19}, "Ca interstitial": {"r²SCAN": 5.3, "PBEsol": 4.98, "RPBE": 5.03}, "Si interstitial": {"r²SCAN": 3.34, "PBEsol": 2.77, "RPBE": 2.89}}, "Ca": {"set mainly, in r²SCAN at 300 °C, by the": "Ca vacancy", "activation energy, eV": {"r²SCAN": 2.66, "PBEsol": 2.78, "RPBE": 2.37, "spread": "0.41 eV, or 16% of their mean size"}, "r²SCAN prefactor, cm²/s": 0.2, "r²SCAN activation volume, in atoms' volumes": 1.35, "log10 of D, in cm²/s": {"100 °C": {"r²SCAN": -36.6, "PBEsol": -38.2, "RPBE": -32.6, "spread": 5.6}, "300 °C": {"r²SCAN": -24.0, "PBEsol": -25.0, "RPBE": -21.4, "spread": 3.6}, "400 °C": {"r²SCAN": -20.6, "PBEsol": -21.4, "RPBE": -18.3, "spread": 3.1}}}, "Si": {"set mainly, in r²SCAN at 300 °C, by the": "Si interstitial", "activation energy, eV": {"r²SCAN": 3.32, "PBEsol": 2.76, "RPBE": 2.85, "spread": "0.56 eV, or 19% of their mean size"}, "r²SCAN prefactor, cm²/s": 9.0, "r²SCAN activation volume, in atoms' volumes": -0.06, "log10 of D, in cm²/s": {"100 °C": {"r²SCAN": -43.9, "PBEsol": -36.9, "RPBE": -38.0, "spread": 7.0}, "300 °C": {"r²SCAN": -28.2, "PBEsol": -23.9, "RPBE": -24.6, "spread": 4.3}, "400 °C": {"r²SCAN": -23.9, "PBEsol": -20.3, "RPBE": -20.9, "spread": 3.6}}}, "whole formula units": {"set mainly, in r²SCAN at 300 °C, by the": "Si interstitial", "activation energy, eV": {"r²SCAN": 3.32, "PBEsol": 2.78, "RPBE": 2.85, "spread": "0.54 eV, or 18% of their mean size"}, "r²SCAN prefactor, cm²/s": 20.0, "r²SCAN activation volume, in atoms' volumes": -0.06, "log10 of D, in cm²/s": {"100 °C": {"r²SCAN": -43.6, "PBEsol": -37.9, "RPBE": -37.7, "spread": 5.9}, "300 °C": {"r²SCAN": -27.9, "PBEsol": -24.8, "RPBE": -24.3, "spread": 3.6}, "400 °C": {"r²SCAN": -23.6, "PBEsol": -21.2, "RPBE": -20.6, "spread": 3.0}}}}, "along c": {"each carrier's activation energy at its limiting saddle, eV": {"Ca vacancy": {"r²SCAN": 2.65, "PBEsol": 2.74, "RPBE": 2.34}, "Si vacancy": {"r²SCAN": 2.09, "PBEsol": 2.12, "RPBE": 1.83}, "Ca antisite with a vacancy": {"r²SCAN": 5.47, "PBEsol": 5.58, "RPBE": 4.96}, "Si antisite with a vacancy": {"r²SCAN": 4.34, "PBEsol": 4.06, "RPBE": 3.78}, "divacancy": {"r²SCAN": 3.49, "PBEsol": 3.62, "RPBE": 3.07}, "Ca interstitial": {"r²SCAN": 5.12, "PBEsol": 4.65, "RPBE": 4.82}, "Si interstitial": {"r²SCAN": 2.94, "PBEsol": 2.55, "RPBE": 2.61}}, "Ca": {"set mainly, in r²SCAN at 300 °C, by the": "Ca vacancy", "activation energy, eV": {"r²SCAN": 2.67, "PBEsol": 2.77, "RPBE": 2.37, "spread": "0.40 eV, or 15% of their mean size"}, "r²SCAN prefactor, cm²/s": 0.2, "r²SCAN activation volume, in atoms' volumes": 1.31, "log10 of D, in cm²/s": {"100 °C": {"r²SCAN": -36.9, "PBEsol": -38.4, "RPBE": -32.8, "spread": 5.6}, "300 °C": {"r²SCAN": -24.3, "PBEsol": -25.3, "RPBE": -21.7, "spread": 3.6}, "400 °C": {"r²SCAN": -20.8, "PBEsol": -21.7, "RPBE": -18.6, "spread": 3.1}}}, "Si": {"set mainly, in r²SCAN at 300 °C, by the": "Si vacancy", "activation energy, eV": {"r²SCAN": 2.09, "PBEsol": 2.13, "RPBE": 1.83, "spread": "0.31 eV, or 15% of their mean size"}, "r²SCAN prefactor, cm²/s": 0.01, "r²SCAN activation volume, in atoms' volumes": 0.86, "log10 of D, in cm²/s": {"100 °C": {"r²SCAN": -30.1, "PBEsol": -30.4, "RPBE": -26.6, "spread": 3.8}, "300 °C": {"r²SCAN": -20.2, "PBEsol": -20.5, "RPBE": -18.0, "spread": 2.5}, "400 °C": {"r²SCAN": -17.5, "PBEsol": -17.6, "RPBE": -15.6, "spread": 2.0}}}, "whole formula units": {"set mainly, in r²SCAN at 300 °C, by the": "Ca vacancy", "activation energy, eV": {"r²SCAN": 2.67, "PBEsol": 2.77, "RPBE": 2.37, "spread": "0.40 eV, or 15% of their mean size"}, "r²SCAN prefactor, cm²/s": 0.3, "r²SCAN activation volume, in atoms' volumes": 1.31, "log10 of D, in cm²/s": {"100 °C": {"r²SCAN": -36.6, "PBEsol": -38.1, "RPBE": -32.5, "spread": 5.6}, "300 °C": {"r²SCAN": -24.0, "PBEsol": -25.0, "RPBE": -21.4, "spread": 3.6}, "400 °C": {"r²SCAN": -20.5, "PBEsol": -21.4, "RPBE": -18.3, "spread": 3.1}}}}}, "0.2 at.% more Ca": {"along a": {"each carrier's activation energy at its limiting saddle, eV": {"Ca vacancy": {"r²SCAN": 4.03, "PBEsol": 4.11, "RPBE": 3.62}, "Si vacancy": {"r²SCAN": 3.62, "PBEsol": 3.78, "RPBE": 3.19}, "Ca antisite with a vacancy": {"r²SCAN": 2.43, "PBEsol": 2.85, "RPBE": 2.19}, "Si antisite with a vacancy": {"r²SCAN": 8.52, "PBEsol": 8.15, "RPBE": 7.55}, "divacancy": {"r²SCAN": 4.68, "PBEsol": 4.51, "RPBE": 4.03}, "Ca interstitial": {"r²SCAN": 3.27, "PBEsol": 2.99, "RPBE": 3.15}, "Si interstitial": {"r²SCAN": 4.52, "PBEsol": 4.07, "RPBE": 4.05}}, "Ca": {"set mainly, in r²SCAN at 300 °C, by the": "Ca antisite with a vacancy", "activation energy, eV": {"r²SCAN": 2.44, "PBEsol": 2.88, "RPBE": 2.2, "spread": "0.68 eV, or 27% of their mean size"}, "r²SCAN prefactor, cm²/s": 1e-06, "r²SCAN activation volume, in atoms' volumes": 0.06, "log10 of D, in cm²/s": {"100 °C": {"r²SCAN": -39.6, "PBEsol": -41.1, "RPBE": -37.0, "spread": 4.1}, "300 °C": {"r²SCAN": -27.3, "PBEsol": -27.5, "RPBE": -26.5, "spread": 1.0}, "400 °C": {"r²SCAN": -24.2, "PBEsol": -23.7, "RPBE": -23.6, "spread": 0.6}}}, "Si": {"set mainly, in r²SCAN at 300 °C, by the": "Ca antisite with a vacancy", "activation energy, eV": {"r²SCAN": 2.44, "PBEsol": 2.86, "RPBE": 2.2, "spread": "0.66 eV, or 26% of their mean size"}, "r²SCAN prefactor, cm²/s": 5e-06, "r²SCAN activation volume, in atoms' volumes": 0.06, "log10 of D, in cm²/s": {"100 °C": {"r²SCAN": -39.0, "PBEsol": -40.5, "RPBE": -36.4, "spread": 4.1}, "300 °C": {"r²SCAN": -26.7, "PBEsol": -27.0, "RPBE": -25.9, "spread": 1.1}, "400 °C": {"r²SCAN": -23.6, "PBEsol": -23.3, "RPBE": -23.0, "spread": 0.6}}}, "whole formula units": {"set mainly, in r²SCAN at 300 °C, by the": "Ca interstitial", "activation energy, eV": {"r²SCAN": 3.29, "PBEsol": 2.98, "RPBE": 3.49, "spread": "0.51 eV, or 16% of their mean size"}, "r²SCAN prefactor, cm²/s": 0.001, "r²SCAN activation volume, in atoms' volumes": -0.57, "log10 of D, in cm²/s": {"100 °C": {"r²SCAN": -47.6, "PBEsol": -42.4, "RPBE": -45.2, "spread": 5.2}, "300 °C": {"r²SCAN": -31.9, "PBEsol": -28.3, "RPBE": -29.6, "spread": 3.6}, "400 °C": {"r²SCAN": -27.6, "PBEsol": -24.4, "RPBE": -25.0, "spread": 3.2}}}}, "along b": {"each carrier's activation energy at its limiting saddle, eV": {"Ca vacancy": {"r²SCAN": 4.03, "PBEsol": 4.11, "RPBE": 3.62}, "Si vacancy": {"r²SCAN": 3.62, "PBEsol": 3.78, "RPBE": 3.19}, "Ca antisite with a vacancy": {"r²SCAN": 2.62, "PBEsol": 3.09, "RPBE": 2.41}, "Si antisite with a vacancy": {"r²SCAN": 8.52, "PBEsol": 8.15, "RPBE": 7.55}, "divacancy": {"r²SCAN": 4.68, "PBEsol": 4.9, "RPBE": 4.19}, "Ca interstitial": {"r²SCAN": 3.95, "PBEsol": 3.68, "RPBE": 3.8}, "Si interstitial": {"r²SCAN": 4.68, "PBEsol": 4.07, "RPBE": 4.11}}, "Ca": {"set mainly, in r²SCAN at 300 °C, by the": "Ca antisite with a vacancy", "activation energy, eV": {"r²SCAN": 2.62, "PBEsol": 3.11, "RPBE": 2.44, "spread": "0.67 eV, or 25% of their mean size"}, "r²SCAN prefactor, cm²/s": 6e-06, "r²SCAN activation volume, in atoms' volumes": 0.42, "log10 of D, in cm²/s": {"100 °C": {"r²SCAN": -41.4, "PBEsol": -45.0, "RPBE": -39.2, "spread": 5.8}, "300 °C": {"r²SCAN": -28.2, "PBEsol": -30.3, "RPBE": -27.7, "spread": 2.6}, "400 °C": {"r²SCAN": -24.9, "PBEsol": -26.3, "RPBE": -24.3, "spread": 2.0}}}, "Si": {"set mainly, in r²SCAN at 300 °C, by the": "Ca antisite with a vacancy", "activation energy, eV": {"r²SCAN": 2.62, "PBEsol": 3.11, "RPBE": 2.43, "spread": "0.69 eV, or 25% of their mean size"}, "r²SCAN prefactor, cm²/s": 2e-05, "r²SCAN activation volume, in atoms' volumes": 0.42, "log10 of D, in cm²/s": {"100 °C": {"r²SCAN": -40.8, "PBEsol": -44.4, "RPBE": -38.6, "spread": 5.8}, "300 °C": {"r²SCAN": -27.6, "PBEsol": -29.7, "RPBE": -27.1, "spread": 2.6}, "400 °C": {"r²SCAN": -24.3, "PBEsol": -25.7, "RPBE": -23.9, "spread": 1.8}}}, "whole formula units": {"set mainly, in r²SCAN at 300 °C, by the": "Si vacancy", "activation energy, eV": {"r²SCAN": 3.69, "PBEsol": 3.74, "RPBE": 3.41, "spread": "0.33 eV, or 9% of their mean size"}, "r²SCAN prefactor, cm²/s": 0.6, "r²SCAN activation volume, in atoms' volumes": 1.25, "log10 of D, in cm²/s": {"100 °C": {"r²SCAN": -50.1, "PBEsol": -50.4, "RPBE": -44.5, "spread": 5.9}, "300 °C": {"r²SCAN": -32.7, "PBEsol": -32.8, "RPBE": -29.1, "spread": 3.7}, "400 °C": {"r²SCAN": -27.8, "PBEsol": -27.9, "RPBE": -24.6, "spread": 3.3}}}}, "along c": {"each carrier's activation energy at its limiting saddle, eV": {"Ca vacancy": {"r²SCAN": 3.99, "PBEsol": 4.04, "RPBE": 3.57}, "Si vacancy": {"r²SCAN": 0.74, "PBEsol": 0.81, "RPBE": 0.6}, "Ca antisite with a vacancy": {"r²SCAN": 1.44, "PBEsol": 1.68, "RPBE": 1.28}, "Si antisite with a vacancy": {"r²SCAN": 8.38, "PBEsol": 7.97, "RPBE": 7.46}, "divacancy": {"r²SCAN": 3.49, "PBEsol": 3.62, "RPBE": 3.07}, "Ca interstitial": {"r²SCAN": 3.78, "PBEsol": 3.35, "RPBE": 3.59}, "Si interstitial": {"r²SCAN": 4.29, "PBEsol": 3.85, "RPBE": 3.84}}, "Ca": {"set mainly, in r²SCAN at 300 °C, by the": "Ca antisite with a vacancy", "activation energy, eV": {"r²SCAN": 1.46, "PBEsol": 1.68, "RPBE": 1.29, "spread": "0.39 eV, or 26% of their mean size"}, "r²SCAN prefactor, cm²/s": 8e-08, "r²SCAN activation volume, in atoms' volumes": -0.77, "log10 of D, in cm²/s": {"100 °C": {"r²SCAN": -27.6, "PBEsol": -26.6, "RPBE": -25.9, "spread": 1.7}, "300 °C": {"r²SCAN": -19.9, "PBEsol": -18.6, "RPBE": -19.7, "spread": 1.3}, "400 °C": {"r²SCAN": -18.1, "PBEsol": -16.4, "RPBE": -18.0, "spread": 1.7}}}, "Si": {"set mainly, in r²SCAN at 300 °C, by the": "Si vacancy", "activation energy, eV": {"r²SCAN": 0.74, "PBEsol": 0.81, "RPBE": 0.6, "spread": "0.21 eV, or 30% of their mean size"}, "r²SCAN prefactor, cm²/s": 5e-05, "r²SCAN activation volume, in atoms' volumes": 0.02, "log10 of D, in cm²/s": {"100 °C": {"r²SCAN": -14.6, "PBEsol": -14.3, "RPBE": -12.9, "spread": 1.7}, "300 °C": {"r²SCAN": -10.9, "PBEsol": -10.4, "RPBE": -10.1, "spread": 0.8}, "400 °C": {"r²SCAN": -9.9, "PBEsol": -9.4, "RPBE": -9.3, "spread": 0.6}}}, "whole formula units": {"set mainly, in r²SCAN at 300 °C, by the": "Ca antisite with a vacancy", "activation energy, eV": {"r²SCAN": 1.46, "PBEsol": 1.68, "RPBE": 1.29, "spread": "0.39 eV, or 26% of their mean size"}, "r²SCAN prefactor, cm²/s": 2e-07, "r²SCAN activation volume, in atoms' volumes": -0.77, "log10 of D, in cm²/s": {"100 °C": {"r²SCAN": -27.3, "PBEsol": -26.3, "RPBE": -25.6, "spread": 1.7}, "300 °C": {"r²SCAN": -19.6, "PBEsol": -18.3, "RPBE": -19.4, "spread": 1.3}, "400 °C": {"r²SCAN": -17.8, "PBEsol": -16.1, "RPBE": -17.7, "spread": 1.7}}}}}, "0.2 at.% more Si": {"along a": {"each carrier's activation energy at its limiting saddle, eV": {"Ca vacancy": {"r²SCAN": 1.52, "PBEsol": 1.84, "RPBE": 1.4}, "Si vacancy": {"r²SCAN": 6.13, "PBEsol": 6.05, "RPBE": 5.41}, "Ca antisite with a vacancy": {"r²SCAN": 9.96, "PBEsol": 9.66, "RPBE": 8.85}, "Si antisite with a vacancy": {"r²SCAN": 0.99, "PBEsol": 1.33, "RPBE": 0.9}, "divacancy": {"r²SCAN": 4.68, "PBEsol": 4.51, "RPBE": 4.03}, "Ca interstitial": {"r²SCAN": 5.78, "PBEsol": 5.26, "RPBE": 5.37}, "Si interstitial": {"r²SCAN": 2.01, "PBEsol": 1.8, "RPBE": 1.83}}, "Ca": {"set mainly, in r²SCAN at 300 °C, by the": "Si antisite with a vacancy", "activation energy, eV": {"r²SCAN": 1.0, "PBEsol": 1.35, "RPBE": 0.91, "spread": "0.44 eV, or 40% of their mean size"}, "r²SCAN prefactor, cm²/s": 2e-06, "r²SCAN activation volume, in atoms' volumes": 1.08, "log10 of D, in cm²/s": {"100 °C": {"r²SCAN": -19.3, "PBEsol": -23.7, "RPBE": -18.0, "spread": 5.7}, "300 °C": {"r²SCAN": -14.5, "PBEsol": -17.3, "RPBE": -13.7, "spread": 3.6}, "400 °C": {"r²SCAN": -13.2, "PBEsol": -15.6, "RPBE": -12.5, "spread": 3.1}}}, "Si": {"set mainly, in r²SCAN at 300 °C, by the": "Si antisite with a vacancy", "activation energy, eV": {"r²SCAN": 1.0, "PBEsol": 1.48, "RPBE": 0.9, "spread": "0.58 eV, or 52% of their mean size"}, "r²SCAN prefactor, cm²/s": 4e-07, "r²SCAN activation volume, in atoms' volumes": 1.07, "log10 of D, in cm²/s": {"100 °C": {"r²SCAN": -19.9, "PBEsol": -24.3, "RPBE": -18.6, "spread": 5.7}, "300 °C": {"r²SCAN": -15.1, "PBEsol": -17.8, "RPBE": -14.3, "spread": 3.5}, "400 °C": {"r²SCAN": -13.8, "PBEsol": -15.7, "RPBE": -13.1, "spread": 2.6}}}, "whole formula units": {"set mainly, in r²SCAN at 300 °C, by the": "Ca vacancy", "activation energy, eV": {"r²SCAN": 1.52, "PBEsol": 1.78, "RPBE": 1.4, "spread": "0.38 eV, or 24% of their mean size"}, "r²SCAN prefactor, cm²/s": 0.0002, "r²SCAN activation volume, in atoms' volumes": 1.16, "log10 of D, in cm²/s": {"100 °C": {"r²SCAN": -24.2, "PBEsol": -26.8, "RPBE": -22.7, "spread": 4.1}, "300 °C": {"r²SCAN": -17.1, "PBEsol": -18.3, "RPBE": -16.0, "spread": 2.3}, "400 °C": {"r²SCAN": -15.1, "PBEsol": -16.0, "RPBE": -14.2, "spread": 1.8}}}}, "along b": {"each carrier's activation energy at its limiting saddle, eV": {"Ca vacancy": {"r²SCAN": 1.52, "PBEsol": 1.84, "RPBE": 1.4}, "Si vacancy": {"r²SCAN": 6.13, "PBEsol": 6.05, "RPBE": 5.41}, "Ca antisite with a vacancy": {"r²SCAN": 10.14, "PBEsol": 9.9, "RPBE": 9.07}, "Si antisite with a vacancy": {"r²SCAN": 0.99, "PBEsol": 1.33, "RPBE": 0.9}, "divacancy": {"r²SCAN": 4.68, "PBEsol": 4.9, "RPBE": 4.19}, "Ca interstitial": {"r²SCAN": 6.46, "PBEsol": 5.95, "RPBE": 6.02}, "Si interstitial": {"r²SCAN": 2.17, "PBEsol": 1.8, "RPBE": 1.89}}, "Ca": {"set mainly, in r²SCAN at 300 °C, by the": "Si antisite with a vacancy", "activation energy, eV": {"r²SCAN": 0.98, "PBEsol": 1.33, "RPBE": 0.88, "spread": "0.45 eV, or 42% of their mean size"}, "r²SCAN prefactor, cm²/s": 6e-06, "r²SCAN activation volume, in atoms' volumes": 1.07, "log10 of D, in cm²/s": {"100 °C": {"r²SCAN": -18.5, "PBEsol": -22.9, "RPBE": -17.3, "spread": 5.6}, "300 °C": {"r²SCAN": -13.8, "PBEsol": -16.6, "RPBE": -13.1, "spread": 3.5}, "400 °C": {"r²SCAN": -12.6, "PBEsol": -14.9, "RPBE": -11.9, "spread": 3.0}}}, "Si": {"set mainly, in r²SCAN at 300 °C, by the": "Si antisite with a vacancy", "activation energy, eV": {"r²SCAN": 0.98, "PBEsol": 1.47, "RPBE": 0.88, "spread": "0.60 eV, or 54% of their mean size"}, "r²SCAN prefactor, cm²/s": 1e-06, "r²SCAN activation volume, in atoms' volumes": 1.07, "log10 of D, in cm²/s": {"100 °C": {"r²SCAN": -19.1, "PBEsol": -23.5, "RPBE": -17.9, "spread": 5.6}, "300 °C": {"r²SCAN": -14.4, "PBEsol": -17.1, "RPBE": -13.7, "spread": 3.4}, "400 °C": {"r²SCAN": -13.2, "PBEsol": -15.1, "RPBE": -12.5, "spread": 2.6}}}, "whole formula units": {"set mainly, in r²SCAN at 300 °C, by the": "Ca vacancy", "activation energy, eV": {"r²SCAN": 1.5, "PBEsol": 1.77, "RPBE": 1.37, "spread": "0.40 eV, or 26% of their mean size"}, "r²SCAN prefactor, cm²/s": 0.0003, "r²SCAN activation volume, in atoms' volumes": 1.25, "log10 of D, in cm²/s": {"100 °C": {"r²SCAN": -23.8, "PBEsol": -26.1, "RPBE": -22.1, "spread": 4.0}, "300 °C": {"r²SCAN": -16.7, "PBEsol": -17.6, "RPBE": -15.6, "spread": 2.0}, "400 °C": {"r²SCAN": -14.8, "PBEsol": -15.4, "RPBE": -13.8, "spread": 1.6}}}}, "along c": {"each carrier's activation energy at its limiting saddle, eV": {"Ca vacancy": {"r²SCAN": 1.48, "PBEsol": 1.77, "RPBE": 1.35}, "Si vacancy": {"r²SCAN": 3.25, "PBEsol": 3.08, "RPBE": 2.82}, "Ca antisite with a vacancy": {"r²SCAN": 8.96, "PBEsol": 8.49, "RPBE": 7.94}, "Si antisite with a vacancy": {"r²SCAN": 0.85, "PBEsol": 1.16, "RPBE": 0.8}, "divacancy": {"r²SCAN": 3.49, "PBEsol": 3.62, "RPBE": 3.07}, "Ca interstitial": {"r²SCAN": 6.28, "PBEsol": 5.62, "RPBE": 5.81}, "Si interstitial": {"r²SCAN": 1.78, "PBEsol": 1.58, "RPBE": 1.62}}, "Ca": {"set mainly, in r²SCAN at 300 °C, by the": "Si antisite with a vacancy", "activation energy, eV": {"r²SCAN": 0.85, "PBEsol": 1.17, "RPBE": 0.8, "spread": "0.37 eV, or 39% of their mean size"}, "r²SCAN prefactor, cm²/s": 6e-07, "r²SCAN activation volume, in atoms' volumes": 1.03, "log10 of D, in cm²/s": {"100 °C": {"r²SCAN": -17.7, "PBEsol": -21.9, "RPBE": -16.9, "spread": 5.0}, "300 °C": {"r²SCAN": -13.7, "PBEsol": -16.4, "RPBE": -13.1, "spread": 3.3}, "400 °C": {"r²SCAN": -12.6, "PBEsol": -14.9, "RPBE": -12.1, "spread": 2.8}}}, "Si": {"set mainly, in r²SCAN at 300 °C, by the": "Si antisite with a vacancy", "activation energy, eV": {"r²SCAN": 0.85, "PBEsol": 1.57, "RPBE": 0.81, "spread": "0.77 eV, or 71% of their mean size"}, "r²SCAN prefactor, cm²/s": 1e-07, "r²SCAN activation volume, in atoms' volumes": 1.03, "log10 of D, in cm²/s": {"100 °C": {"r²SCAN": -18.3, "PBEsol": -22.4, "RPBE": -17.5, "spread": 4.9}, "300 °C": {"r²SCAN": -14.3, "PBEsol": -15.5, "RPBE": -13.7, "spread": 1.8}, "400 °C": {"r²SCAN": -13.2, "PBEsol": -13.5, "RPBE": -12.7, "spread": 0.8}}}, "whole formula units": {"set mainly, in r²SCAN at 300 °C, by the": "Ca vacancy", "shares in that control, as d ln D / d ln(the carrier's rate)": {"Ca vacancy": 0.63, "Si interstitial": 0.37}, "activation energy, eV": {"r²SCAN": 1.61, "PBEsol": 1.27, "RPBE": 1.51, "spread": "0.34 eV, or 23% of their mean size"}, "r²SCAN prefactor, cm²/s": 0.002, "r²SCAN activation volume, in atoms' volumes": 0.81, "log10 of D, in cm²/s": {"100 °C": {"r²SCAN": -24.1, "PBEsol": -23.1, "RPBE": -22.3, "spread": 1.8}, "300 °C": {"r²SCAN": -16.8, "PBEsol": -16.2, "RPBE": -15.6, "spread": 1.2}, "400 °C": {"r²SCAN": -14.7, "PBEsol": -14.6, "RPBE": -13.6, "spread": 1.1}}}}}}, "for reference, copper, calculated alike": {"set mainly, in r²SCAN at 300 °C, by the": "Cu vacancy", "activation energy, eV": {"r²SCAN": 1.96, "PBEsol": 2.07, "RPBE": 1.68, "spread": "0.39 eV, or 20% of their mean size"}, "r²SCAN prefactor, cm²/s": 0.05, "r²SCAN activation volume, in atoms' volumes": 0.83, "log10 of D, in cm²/s": {"100 °C": {"r²SCAN": -27.8, "PBEsol": -29.3, "RPBE": -24.1, "spread": 5.2}, "300 °C": {"r²SCAN": -18.6, "PBEsol": -19.5, "RPBE": -16.1, "spread": 3.4}, "400 °C": {"r²SCAN": -16.0, "PBEsol": -16.8, "RPBE": -13.9, "spread": 2.9}}}, "doubts": ["Some of these results are doubtful; see the notes after them."], "notes_on_the_results": {"doubts": ["For the Si vacancy: The potential's search left paths untried or unsettled that might be lower along a and along b.", "For the Ca antisite with a vacancy: The potential's search left paths untried or unsettled that might be lower along a and along b. The search found other magnetic states, lower by up to 0.21 eV in r²SCAN. Their energies are used, but their structures weren't relaxed again. r²SCAN tends to overstate metals' magnetism.", "For the Si antisite with a vacancy: The potential's search left paths untried or unsettled that might be lower. The search found other magnetic states, lower by up to 0.08 eV in r²SCAN. Their energies are used, but their structures weren't relaxed again. r²SCAN tends to overstate metals' magnetism.", "For the divacancy: The potential's search left paths untried or unsettled that might be lower along a and along b. The search found other magnetic states, lower by up to 0.11 eV in r²SCAN. Their energies are used, but their structures weren't relaxed again. r²SCAN tends to overstate metals' magnetism.", "For the Ca interstitial: The potential's search left paths untried or unsettled that might be lower.", "For the Si interstitial: The potential's search left paths untried or unsettled that might be lower.", "Among the single defects, which set the chemical potentials: The search found other magnetic states, lower by up to 0.09 eV in r²SCAN. Their energies are used, but their structures weren't relaxed again. r²SCAN tends to overstate metals' magnetism."]}}